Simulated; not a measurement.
{"material": "amorphous Ge₂₁As₇Te₇₂", "family": "chalcogenide glasses", "design": {"Ge": 21, "As": 7, "Sb": 0, "Si": 0, "Ga": 0, "chalcogens": {"Te": 100}}, "nominal_atomic_percent": {"Ge": 21, "As": 7, "Te": 72.0}, "method": "One small cell of this glass, which a learned potential quenched from the melt. r²SCAN-D3 in the DFT code relaxed the atoms without spin, in a cell whose volume the potential had set, and HSE06 was run on the result. A gap lies between a cell's highest filled and lowest empty levels at Γ. The gap without tail states leaves about four orbitals per hundred atoms out of each band. The formation energy is from the elements' crystals, with no correction. The quench is many orders of magnitude faster than any real melt's, and the glass has no hydrogen or pores, so a deposited film may be denser or lighter. This composition may crystallise or unmix when it is really melted. In tests r²SCAN-D3 lowered the potential's resting cells by 20 to 75 meV/atom, so the potential's structures are approximate.", "check_against_measurements": "None of these values has been checked against measurements.", "atoms_in_the_cell": {"As": 6, "Ge": 17, "Te": 58}, "shows_crystalline_order": false, "formation_energy_ev_per_atom": 0.072, "r2scan_gap_ev": 0.362, "r2scan_gap_without_tail_states_ev": 0.925, "hse06_gap_ev": 0.546, "hse06_gap_without_tail_states_ev": 1.241, "relaxation": {"converged": true, "steps": 20, "energy_change_ev": -3.366, "largest_force_left_ev_per_angstrom": 0.05}, "structure_from_the_learned_potential": {"cubic_cell_side_angstrom": 14.158, "positions_angstrom": {"As": [[2.958, 1.338, 7.945], [11.814, 8.869, 10.137], [5.961, 13.435, 9.003], [11.557, 0.113, 9.957], [13.75, 7.863, 8.832], [11.553, 13.631, 6.2]], "Ge": [[3.91, 8.294, 4.524], [6.442, 5.77, 5.789], [6.685, 14.066, 4.973], [7.095, 8.58, 10.856], [0.416, 6.187, 4.905], [5.162, 0.555, 2.104], [3.506, 1.804, 10.348], [13.074, 7.809, 1.817], [9.058, 11.53, 9.956], [12.145, 3.06, 4.692], [11.004, 1.917, 13.803], [9.718, 5.959, 11.041], [6.149, 10.98, 2.634], [5.437, 5.318, 9.785], [13.971, 0.068, 6.27], [1.444, 8.019, 10.538], [12.769, 13.196, 2.739]], "Te": [[4.115, 14.094, 4.454], [0.243, 10.037, 2.065], [0.65, 6.281, 0.55], [8.303, 5.505, 3.964], [10.924, 0.604, 3.852], [7.022, 11.091, 8.392], [11.996, 12.327, 0.387], [4.28, 6.881, 2.363], [3.354, 9.624, 9.694], [9.736, 13.835, 0.112], [8.836, 10.188, 12.148], [9.69, 3.801, 5.674], [1.869, 5.171, 2.865], [7.534, 4.946, 8.001], [5.904, 2.729, 10.498], [3.782, 10.76, 3.699], [5.81, 12.636, 0.638], [14.033, 11.583, 11.778], [9.36, 3.744, 0.453], [0.435, 1.04, 8.604], [7.252, 2.223, 13.58], [7.042, 8.617, 1.896], [1.074, 11.968, 5.871], [9.014, 14.026, 10.651], [9.644, 9.621, 2.245], [12.885, 10.997, 4.271], [7.503, 6.371, 12.368], [7.287, 1.672, 3.143], [7.201, 0.896, 7.301], [12.165, 4.33, 2.347], [5.312, 4.086, 0.191], [12.064, 6.1, 12.235], [11.361, 11.071, 8.668], [0.753, 0.398, 12.341], [1.086, 14.072, 2.505], [10.999, 1.522, 7.745], [0.389, 11.342, 9.05], [9.511, 3.502, 10.221], [14.028, 4.267, 6.631], [7.905, 11.842, 4.386], [4.779, 9.385, 12.006], [1.728, 3.294, 11.592], [1.75, 8.116, 6.006], [3.621, 12.946, 7.783], [13.244, 5.382, 9.445], [3.331, 13.758, 11.729], [12.23, 7.107, 4.21], [9.867, 7.534, 8.946], [0.761, 1.871, 4.557], [5.897, 8.258, 6.217], [3.456, 2.211, 1.01], [11.965, 2.415, 11.331], [0.504, 9.015, 12.77], [13.306, 2.29, 0.809], [10.923, 7.927, 0.338], [3.315, 4.877, 8.065], [2.831, 5.935, 11.501], [4.282, 4.281, 5.557]]}}, "structure_relaxed_by_dft": {"cubic_cell_side_angstrom": 14.158, "positions_angstrom": {"As": [[3.032, 1.556, 8.067], [11.774, 8.855, 10.157], [6.245, 13.673, 8.832], [11.482, 13.989, 10.12], [13.764, 7.976, 8.947], [11.899, 13.471, 6.182]], "Ge": [[4.13, 8.444, 4.493], [6.508, 5.732, 5.856], [6.771, 0.117, 4.81], [6.874, 8.355, 10.336], [0.63, 6.279, 4.827], [5.06, 0.799, 2.136], [3.209, 1.719, 10.555], [12.963, 7.783, 1.777], [8.89, 11.299, 9.888], [12.318, 3.06, 4.996], [10.851, 2.105, 14.031], [9.714, 5.727, 10.921], [6.127, 11.219, 2.635], [5.487, 4.959, 9.805], [0.134, 14.111, 6.272], [1.448, 8.308, 10.608], [12.404, 13.01, 2.646]], "Te": [[4.166, 0.094, 4.523], [0.108, 9.991, 2.304], [0.624, 6.386, 0.489], [8.531, 5.64, 4.23], [11.002, 0.599, 4.06], [6.84, 11.16, 8.3], [11.455, 12.609, 0.24], [4.412, 7.082, 2.271], [2.993, 10.183, 9.699], [9.338, 0.138, 0.617], [8.39, 9.892, 11.975], [9.867, 3.856, 5.877], [1.99, 5.321, 2.745], [7.601, 5.075, 8.152], [5.757, 2.382, 10.552], [3.948, 10.977, 4.046], [5.592, 12.833, 0.664], [13.539, 11.325, 11.71], [9.545, 4.26, 0.439], [0.45, 1.251, 8.52], [7.485, 2.974, 13.051], [6.779, 8.915, 1.518], [1.083, 11.705, 5.936], [8.996, 13.711, 10.832], [9.581, 9.388, 2.49], [12.144, 10.683, 3.93], [7.342, 6.285, 11.995], [7.18, 2.041, 3.083], [7.393, 1.136, 7.087], [12.468, 4.2, 2.551], [5.556, 4.222, 0.536], [12.012, 5.757, 12.21], [11.132, 10.839, 8.523], [0.739, 13.527, 12.764], [0.874, 13.412, 2.677], [11.217, 1.225, 7.845], [0.534, 11.263, 8.651], [9.505, 3.25, 10.01], [0.36, 4.301, 6.475], [8.059, 12.042, 4.19], [4.693, 8.684, 11.991], [1.613, 3.254, 11.754], [1.997, 8.135, 5.973], [3.892, 13.215, 7.798], [13.437, 5.512, 9.822], [3.277, 13.544, 11.756], [12.315, 6.967, 4.222], [9.991, 7.363, 8.902], [0.818, 1.507, 4.281], [6.142, 8.262, 6.122], [3.621, 2.332, 0.513], [11.771, 2.23, 11.433], [0.607, 9.187, 12.992], [13.235, 2.136, 0.816], [10.885, 8.315, 0.276], [3.365, 5.057, 8.097], [3.057, 6.363, 11.52], [4.388, 4.221, 5.629]]}}, "run_times": ["a learned potential's quench at 0.5 K/ps in LAMMPS, 4 melts to a run, 4 runs (400 atoms): 6,680 to 6,703 s each on 4 vCPUs (AMD EPYC).", "a learned potential's quench of 6 small cells in LAMMPS (81 atoms): 239 s on 4 vCPUs (AMD EPYC).", "r²SCAN-D3 relaxation, 6 runs (78 to 82 atoms): 247 to 525 s each on 16 vCPUs (AMD EPYC, Intel Xeon).", "r²SCAN-D3 single point, 6 runs (78 to 82 atoms): 10 to 41 s each on 16 vCPUs (AMD EPYC, Intel Xeon).", "HSE06 single point, 6 runs (78 to 82 atoms): 28 to 47 s each on 16 vCPUs (AMD EPYC)."]}